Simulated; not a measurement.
{"series": "Paramagnetic P on a site of O, at the charge +2, with S = 1/2", "what_changes": "the host or the site, and with them perhaps the atom that holds the spin", "about": "These values are gathered from the members' own records, and the series may have further members that aren't given here. A pair of members is compared in the methods that have both. The methods disagree on it if two put it in opposite orders, each by more than any stated margin, and it's otherwise too close to tell if one is within that margin. Signs are counted likewise. A percentage is null where the mean size is within the margin. Agreement between methods doesn't show that they're right.", "quantities": [{"quantity": "the isotropic hyperfine coupling of ³¹P, in MHz", "methods_and_checks": ["These are calculated by DFT in VASP, in HSE06, a dielectric-dependent PBE0, r²SCAN and PBEsol, all at HSE06's static structure, with no spin–orbit coupling. Even in the hybrids, a small isotropic part can be off by tens of per cent or more for that reason, as each record's tests on radicals show. Each cell has one k-point. For the same spin density a coupling goes as 1/S. Against measured couplings, HSE06's median error in size was 7% for nuclei other than transition-metal guests' own, which passed our check, and 39% for those, which missed it: d³ and d⁵ ions were too small, and the d⁷ and d⁸ ions of Co, Ni and Cu too large."], "members": [{"member": "P_O(+2) in bixbyite In₂O₃", "note": "never the lowest charge", "HSE06": 86.4, "DD-PBE0": 79.1, "r²SCAN": 213.0}, {"member": "P_O(+2) in crystalline InGaZnO₄, with Ga and Zn ordered in rows", "note": "on site 3 of O's 4 kinds (2 Ga and 2 Zn at a mean 2.03 Å in the crystal); never the lowest charge", "HSE06": 110.0, "DD-PBE0": 105.0, "r²SCAN": 194.0}, {"member": "P_O(+2) in monoclinic HfO₂", "note": "on site 2 of O's 2 kinds (3 Hf at a mean 2.08 Å in the crystal); never the lowest charge", "HSE06": 231.0, "DD-PBE0": 222.0, "r²SCAN": 337.0}, {"member": "P_O(+2) in rock-salt MgO", "note": "never the lowest charge", "HSE06": 81.2, "DD-PBE0": 88.9}, {"member": "P_O(+2) in β-Ga₂O₃", "note": "on site 1 of O's 3 kinds (3 Ga at a mean 1.91 Å in the crystal); never the lowest charge", "DD-PBE0": 175.0, "r²SCAN": 305.0}]}, {"quantity": "the net spin in the space that is nearer to the guest than to any other atom, in electrons", "methods_and_checks": ["These are calculated by DFT in VASP, in HSE06, a dielectric-dependent PBE0, r²SCAN and PBEsol, all at HSE06's static structure, with no spin–orbit coupling. Even in the hybrids, a small isotropic part can be off by tens of per cent or more for that reason, as each record's tests on radicals show. Each cell has one k-point. For the same spin density a coupling goes as 1/S. Against measured couplings, HSE06's median error in size was 7% for nuclei other than transition-metal guests' own, which passed our check, and 39% for those, which missed it: d³ and d⁵ ions were too small, and the d⁷ and d⁸ ions of Co, Ni and Cu too large."], "members": [{"member": "P_O(+2) in bixbyite In₂O₃", "note": "never the lowest charge", "HSE06": 0.601, "DD-PBE0": 0.599, "r²SCAN": 0.577, "PBEsol": 0.529}, {"member": "P_O(+2) in crystalline InGaZnO₄, with Ga and Zn ordered in rows", "note": "on site 3 of O's 4 kinds (2 Ga and 2 Zn at a mean 2.03 Å in the crystal); never the lowest charge", "HSE06": 0.493, "DD-PBE0": 0.493, "r²SCAN": 0.468, "PBEsol": 0.429}, {"member": "P_O(+2) in monoclinic HfO₂", "note": "on site 2 of O's 2 kinds (3 Hf at a mean 2.08 Å in the crystal); never the lowest charge", "HSE06": 0.566, "DD-PBE0": 0.561, "r²SCAN": 0.551, "PBEsol": 0.513}, {"member": "P_O(+2) in rock-salt MgO", "note": "never the lowest charge", "HSE06": 0.574, "DD-PBE0": 0.589, "r²SCAN": 0.556, "PBEsol": 0.515}, {"member": "P_O(+2) in β-Ga₂O₃", "note": "on site 1 of O's 3 kinds (3 Ga at a mean 1.91 Å in the crystal); never the lowest charge", "HSE06": 0.59, "DD-PBE0": 0.593, "r²SCAN": 0.575, "PBEsol": 0.528}], "agreement": {"margin": 0.02, "all methods": {"on_each_member's_sign": {"agree": 5, "disagree": 0}, "on_each_pair's_order": {"agree": 4, "disagree": 0, "too_close_to_tell": 6}}, "DD-PBE0 against HSE06": {"on_each_member's_sign": {"agree": 5, "disagree": 0}, "on_each_pair's_order": {"agree": 6, "disagree": 0, "too_close_to_tell": 4}, "mean_difference": 0.0022, "mean_absolute_difference_as_percent_of_the_mean_size": 0.9, "mean_absolute_difference_in_changes_between_members_as_percent_of_their_mean_size": 18.7}, "r²SCAN against HSE06": {"on_each_member's_sign": {"agree": 5, "disagree": 0}, "on_each_pair's_order": {"agree": 7, "disagree": 0, "too_close_to_tell": 3}, "mean_difference": -0.0194, "mean_absolute_difference_as_percent_of_the_mean_size": 3.4, "mean_absolute_difference_in_changes_between_members_as_percent_of_their_mean_size": 12.1}, "PBEsol against HSE06": {"on_each_member's_sign": {"agree": 5, "disagree": 0}, "on_each_pair's_order": {"agree": 4, "disagree": 0, "too_close_to_tell": 6}, "mean_difference": -0.062, "mean_absolute_difference_as_percent_of_the_mean_size": 11.0, "mean_absolute_difference_in_changes_between_members_as_percent_of_their_mean_size": 17.9}}}]}